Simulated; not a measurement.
{"material": "Pmc2₁ ScAlN₂(010) [wurtzite (10-10)] on Pm-3m CsCl(110)", "family": "junctions of semiconductors and insulators", "design": {"substrate": "CsCl", "film": "ScAlN2", "fit": 1}, "method": "One abrupt interface between two stoichiometric slabs in vacuum, at 0 K, with the film strained to the substrate. Indices are on the axes of each space group's standard setting. Each crystal was relaxed beforehand in r²SCAN+rVV10 in VASP. The learned potential PET-MAD ranked its faces and endings, and with D3 chose the arrangement, and but for magnetic metals and some other magnets set the film's thinning and inner displacements and each slab's far face, which DFT holds as they are. r²SCAN+rVV10 in our DFT code (PAW, 480 eV, dipole correction) relaxed up to 6 Å on each side of the interface, and the same atoms of each slab alone, for up to three pairs of endings. The values are those of the pair with the highest work of separation less the cost of its two cuts, which is the potential's less what the bare slabs gain in DFT. Band edges are those of the unstrained bulk crystals in HSE06, plus any spin–orbit shift from r²SCAN in VASP, lined up by the atoms' potentials in each slab's middle, and followed to the interface along any field there.", "check_against_measurements": {"summary": "The valence offsets were compared with published measurements on 103 pairs, whatever face was measured, and the conduction offsets on 40, many of them derived from measured gaps. They were 0.91 and 0.93 eV off (root mean square). Half of the valence offsets were within 0.38 eV, but 19 missed by over 1 eV, and the worst by 3.9 eV. Sorted afterwards, those with a face that is said to be made neutral by a partly filled plane, or with a warning of a field, did no better than predicting no change, and those with a gap of over 6 eV were about 1.2 eV off. The work and the dipole are unchecked. About a fifth of the library was added after this comparison: most of its magnets, ordered alloys and semimetals, every crystal of over 24 atoms, and those with Pr, Nd or a noble gas.", "properties": {"valence offset": {"bar": "missed, with a mean error in a change of 0.92 eV, against a bar of 0.35 and 1.76 for predicting no change", "least_change_taken_as_resolved": "0.95 eV"}, "conduction offset": {"bar": "missed, with a mean error in a change of 0.70 eV, against a bar of 0.35 and 1.42 for predicting no change", "least_change_taken_as_resolved": "0.95 eV"}}}, "warnings": ["Under this face, ScAlN₂'s ordered cell has planes with unlike shares of Sc and Al, where a random alloy's are alike. So its bare levels and the values belong to this ordering and ending, and needn't be the alloy's.", "ScAlN₂ is a small ordered cell, which stands for a crystal whose mixed atoms are usually disordered. Its gap and band edges may differ from a random one's by a few tenths of an eV.", "Nothing tests how far the two crystals would react in time, or whether this interface could be grown. Other faces, endings or oxygen contents can give very different values."], "caution": "Some of these results are doubtful; see the notes after them.", "substrate": {"formula": "CsCl", "space_group": "Pm-3m", "lattice_lengths_A": [4.092, 4.092, 4.092], "face": "(110)", "cells_in_the_ending": 1, "outer_planes_before_relaxing": "CsCl, CsCl at 2.9 Å", "on_the_relaxed_bare_face": "each element's outermost atom lies at a depth of 0.0 Å for Cs and 0.0 Å for Cl", "hse06_gap_eV": 6.59, "r2scan_rvv10_gap_without_spin_orbit_coupling_eV": 5.82, "spin_orbit_coupling_included": true, "bare_ionisation_energy_eV": 6.46, "bare_electron_affinity_eV": -0.13}, "film": {"formula": "ScAlN2", "space_group": "Pmc2_1", "lattice_lengths_A": [3.322, 5.916, 4.934], "face": "(010)", "cells_in_the_ending": 1, "outer_planes_before_relaxing": "ScN, AlN at 1.0 Å, AlN at 2.8 Å", "on_the_relaxed_bare_face": "each element's outermost atom lies at a depth of 0.0 Å for Sc, 0.0 Å for N and 0.9 Å for Al", "note": "The lattice lengths are the unstrained crystal's, and the bare levels the strained film's.", "hse06_gap_eV": 4.21, "r2scan_rvv10_gap_without_spin_orbit_coupling_eV": 3.37, "spin_orbit_coupling_included": false, "bare_ionisation_energy_eV": 4.62, "bare_electron_affinity_eV": 0.41}, "fit": "3 cells of ScAlN₂(010) on 2 of CsCl(110), with [10-1] along [1-10], in 47.4 Å² and 124 atoms; the film is strained by +0.6% and −4.2% in the plane and +2.0% along its normal", "values": {"valence_offset_eV": 4.15, "conduction_offset_eV": 1.77, "work_of_separation_J_per_m2": 0.58, "shortest_distance_across_A": 2.72, "interface_dipole_eV": 2.31, "alignment": "staggered (type II), with the lower conduction edge in CsCl and the higher valence edge in ScAlN₂"}, "standard_errors": {}, "definitions": {"valence_offset_eV": "The film's valence edge less the substrate's.", "conduction_offset_eV": "The film's conduction edge less the substrate's.", "work_of_separation_J_per_m2": "The energy to part the interface into two relaxed slabs, with the film still strained.", "shortest_distance_across_A": "The shortest distance between an atom of the substrate and one of the film.", "interface_dipole_eV": "How far joining raises the film's levels against the substrate's, from where a common vacuum level puts them."}, "search": ["the learned potential PET-MAD, with D3's dispersion, relaxed 32 placings, and has a work of separation of 0.73 J/m² for this one", "CsCl ends, before relaxing and in one cell of its face, in CsCl, CsCl at 2.9 Å", "ScAlN₂ ends, before relaxing and in one cell of its face, in ScN, AlN at 1.0 Å, AlN at 2.8 Å", "ScAlN₂'s indices are on its ordered cell's axes, and its (010) is the (10-10) face of its parent wurtzite"], "other_endings": [], "bonding": "shortest distance across 2.72 Å (Sc–Cl, the film's atom first); contacts within 1.17 times their covalent radii and 0.7 Å of both atoms' shortest: Sc–Cl 6.3 per nm² at 2.72–2.86 Å, N–Cs 6.3 per nm² at 3.12–3.19 Å, Al–Cs 2.1 per nm² at 3.52 Å", "structure": {"cell_A": [[0.0, 5.788, 0.0], [-8.185, 0.0, 0.0], [0.0, 0.0, 56.0]], "symbols": "Cs Cl Cs Cl Cs Cl Cs Cl Cs Cl Cs Cl Cs Cl Cs Cl Cs Cl Cs Cl Cs Cl Cs Cl Cs Cl Cs Cl Sc N Al N N Al N Sc Sc N Al N N Al N Sc Sc N Al N N Al N Sc Sc N Al N N Al N Sc Sc N Al N N Al N Sc Sc N Al N N Al N Sc Sc N Al N N Al N Sc Sc N Al N N Al N Sc Sc N Al N N Al N Sc Sc N Al N N Al N Sc Sc N Al N N Al N Sc Sc N Al N N Al N Sc", "substrate_atoms": 28, "positions_from_the_learned_potential_A": [[-4.09, 5.79, 6.78], [-2.05, 2.89, 6.8], [-4.08, 2.9, 9.67], [-2.05, 0.0, 9.65], [-4.09, 0.0, 12.58], [-2.05, 2.89, 12.58], [-4.09, 2.89, 15.48], [-2.05, 0.0, 15.48], [-4.09, 0.0, 18.37], [-2.05, 2.89, 18.37], [-4.08, 2.75, 21.1], [-2.07, 5.78, 21.42], [-4.42, 4.9, 24.15], [-4.26, 1.98, 25.14], [-8.18, 5.79, 6.78], [-6.14, 2.89, 6.8], [-8.18, 2.9, 9.67], [-6.14, 0.0, 9.65], [0.0, 0.0, 12.58], [-6.14, 2.89, 12.58], [0.0, 2.89, 15.48], [-6.14, 0.0, 15.48], [0.0, 0.0, 18.37], [-6.14, 2.89, 18.37], [-8.14, 3.04, 21.29], [-6.15, 0.04, 21.26], [-0.73, 1.25, 24.75], [-7.48, 4.05, 24.96], [-4.61, 4.65, 49.22], [-3.1, 1.0, 49.2], [-4.65, 1.71, 48.31], [-5.76, 0.13, 48.16], [-4.41, 2.05, 46.47], [-3.31, 3.6, 46.35], [-4.5, 4.8, 45.41], [-3.24, 0.8, 45.36], [-4.6, 4.66, 43.26], [-3.13, 0.95, 43.21], [-4.67, 1.66, 42.26], [-5.77, 0.12, 42.14], [-4.4, 2.05, 40.46], [-3.31, 3.59, 40.34], [-4.5, 4.81, 39.39], [-3.24, 0.8, 39.33], [-4.6, 4.66, 37.23], [-3.13, 0.95, 37.18], [-4.67, 1.66, 36.22], [-5.77, 0.12, 36.11], [-4.4, 2.05, 34.42], [-3.31, 3.59, 34.3], [-4.5, 4.81, 33.35], [-3.24, 0.8, 33.3], [-4.61, 4.67, 31.2], [-3.15, 0.95, 31.15], [-4.7, 1.68, 30.22], [-5.78, 0.12, 30.09], [-4.45, 2.12, 28.44], [-3.3, 3.67, 28.26], [-4.46, 4.89, 27.35], [-3.28, 0.88, 27.39], [-7.34, 0.79, 49.22], [-5.83, 2.92, 49.2], [-7.37, 3.64, 48.31], [-0.31, 2.05, 48.16], [-7.14, 3.98, 46.47], [-6.04, 5.53, 46.35], [-7.23, 0.95, 45.41], [-5.97, 2.73, 45.36], [-7.33, 0.8, 43.26], [-5.86, 2.88, 43.21], [-7.4, 3.59, 42.26], [-0.31, 2.05, 42.14], [-7.13, 3.98, 40.46], [-6.04, 5.52, 40.34], [-7.23, 0.95, 39.39], [-5.97, 2.73, 39.33], [-7.33, 0.8, 37.23], [-5.86, 2.88, 37.18], [-7.4, 3.59, 36.22], [-0.31, 2.05, 36.11], [-7.13, 3.98, 34.42], [-6.04, 5.52, 34.3], [-7.23, 0.95, 33.35], [-5.97, 2.73, 33.3], [-7.33, 0.8, 31.21], [-5.88, 2.88, 31.17], [-7.4, 3.59, 30.21], [-0.32, 2.04, 30.11], [-7.11, 3.96, 28.41], [-6.03, 5.56, 28.24], [-7.21, 1.0, 27.35], [-5.97, 2.72, 27.24], [-1.88, 2.72, 49.22], [-0.37, 4.85, 49.2], [-1.92, 5.57, 48.31], [-3.04, 3.98, 48.16], [-1.68, 0.12, 46.47], [-0.59, 1.67, 46.35], [-1.78, 2.88, 45.41], [-0.51, 4.66, 45.36], [-1.87, 2.73, 43.26], [-0.4, 4.81, 43.21], [-1.94, 5.52, 42.26], [-3.04, 3.98, 42.14], [-1.67, 0.12, 40.46], [-0.58, 1.66, 40.34], [-1.77, 2.88, 39.39], [-0.51, 4.66, 39.33], [-1.87, 2.73, 37.23], [-0.4, 4.81, 37.18], [-1.94, 5.52, 36.22], [-3.04, 3.98, 36.11], [-1.67, 0.12, 34.42], [-0.58, 1.66, 34.3], [-1.77, 2.88, 33.35], [-0.51, 4.66, 33.3], [-1.88, 2.74, 31.2], [-0.41, 4.8, 31.15], [-1.94, 5.53, 30.2], [-3.04, 3.99, 30.1], [-1.67, 0.08, 28.38], [-0.56, 1.65, 28.29], [-1.76, 2.86, 27.4], [-0.51, 4.55, 27.33]], "relaxed_positions_A": [[-4.09, 5.79, 6.78], [-2.05, 2.89, 6.8], [-4.08, 2.9, 9.67], [-2.05, 0.0, 9.65], [-4.09, 0.0, 12.58], [-2.05, 2.89, 12.58], [-4.09, 2.89, 15.48], [-2.05, 0.0, 15.48], [-4.09, 0.0, 18.37], [-2.05, 2.89, 18.37], [-4.07, 2.75, 21.18], [-2.07, 5.77, 21.36], [-4.54, 4.95, 24.17], [-4.2, 2.03, 25.1], [-8.18, 5.79, 6.78], [-6.14, 2.89, 6.8], [-8.18, 2.9, 9.67], [-6.14, 0.0, 9.65], [0.0, 0.0, 12.58], [-6.14, 2.89, 12.58], [0.0, 2.89, 15.48], [-6.14, 0.0, 15.48], [0.0, 0.0, 18.37], [-6.14, 2.89, 18.37], [-8.13, 3.02, 21.35], [-6.15, 0.03, 21.17], [-0.81, 1.27, 24.78], [-7.58, 4.07, 24.85], [-4.61, 4.66, 49.2], [-3.1, 1.0, 49.18], [-4.64, 1.71, 48.29], [-5.76, 0.13, 48.14], [-4.4, 2.05, 46.45], [-3.31, 3.6, 46.33], [-4.5, 4.81, 45.39], [-3.24, 0.81, 45.34], [-4.6, 4.66, 43.25], [-3.13, 0.95, 43.19], [-4.67, 1.67, 42.24], [-5.76, 0.12, 42.12], [-4.4, 2.05, 40.44], [-3.31, 3.6, 40.32], [-4.5, 4.81, 39.37], [-3.24, 0.8, 39.31], [-4.6, 4.66, 37.21], [-3.13, 0.95, 37.16], [-4.67, 1.67, 36.2], [-5.76, 0.12, 36.09], [-4.4, 2.05, 34.4], [-3.31, 3.6, 34.29], [-4.5, 4.81, 33.33], [-3.24, 0.8, 33.28], [-4.6, 4.67, 31.17], [-3.13, 0.96, 31.12], [-4.69, 1.68, 30.21], [-5.77, 0.13, 30.06], [-4.44, 2.12, 28.41], [-3.29, 3.67, 28.24], [-4.45, 4.9, 27.31], [-3.28, 0.87, 27.38], [-7.34, 0.8, 49.2], [-5.83, 2.93, 49.18], [-7.37, 3.64, 48.29], [-0.31, 2.06, 48.14], [-7.13, 3.98, 46.45], [-6.04, 5.53, 46.33], [-7.23, 0.95, 45.39], [-5.97, 2.74, 45.34], [-7.33, 0.8, 43.25], [-5.86, 2.88, 43.19], [-7.4, 3.6, 42.24], [-0.31, 2.05, 42.12], [-7.13, 3.98, 40.44], [-6.03, 5.53, 40.32], [-7.22, 0.96, 39.37], [-5.97, 2.73, 39.31], [-7.33, 0.8, 37.21], [-5.86, 2.88, 37.16], [-7.4, 3.6, 36.2], [-0.31, 2.05, 36.09], [-7.13, 3.98, 34.4], [-6.03, 5.53, 34.29], [-7.22, 0.96, 33.33], [-5.97, 2.73, 33.28], [-7.33, 0.79, 31.18], [-5.86, 2.89, 31.15], [-7.39, 3.59, 30.19], [-0.3, 2.04, 30.08], [-7.1, 3.97, 28.38], [-6.02, 5.56, 28.22], [-7.2, 1.01, 27.32], [-5.97, 2.71, 27.24], [-1.88, 2.73, 49.2], [-0.37, 4.86, 49.18], [-1.92, 5.57, 48.29], [-3.03, 3.99, 48.14], [-1.68, 0.13, 46.45], [-0.58, 1.67, 46.33], [-1.77, 2.88, 45.39], [-0.51, 4.67, 45.34], [-1.87, 2.73, 43.25], [-0.4, 4.81, 43.19], [-1.94, 5.53, 42.24], [-3.03, 3.98, 42.12], [-1.67, 0.12, 40.44], [-0.58, 1.67, 40.32], [-1.77, 2.88, 39.37], [-0.51, 4.66, 39.31], [-1.87, 2.73, 37.21], [-0.4, 4.81, 37.16], [-1.94, 5.53, 36.2], [-3.03, 3.98, 36.09], [-1.67, 0.12, 34.4], [-0.58, 1.67, 34.29], [-1.77, 2.88, 33.33], [-0.51, 4.66, 33.28], [-1.88, 2.74, 31.18], [-0.4, 4.81, 31.13], [-1.94, 5.53, 30.18], [-3.03, 4.0, 30.07], [-1.66, 0.09, 28.35], [-0.55, 1.65, 28.27], [-1.75, 2.87, 27.37], [-0.51, 4.54, 27.31]], "largest_force_eV_per_A": 0.048}, "notes_on_the_results": {"warnings": ["The joined cell has rearranged, moving an atom of Cl in CsCl by 2.5 Å, and another search could end elsewhere."]}, "run_times": ["structure search with the learned potential PET-MAD and D3 (124 atoms): 377 s on 16 vCPUs (AMD EPYC).", "r²SCAN+rVV10 potentials and edges of a bulk crystal in our DFT code, 2 runs (2 to 8 atoms): 4 to 5 s each on 16 vCPUs (AMD EPYC).", "HSE06 band edges of a bulk crystal in our DFT code, 2 runs (2 to 8 atoms): 5 s each on 16 vCPUs (AMD EPYC).", "r²SCAN+rVV10 relaxation of a slab in our DFT code, 3 runs (28 to 124 atoms): 30 to 410 s each on 16 vCPUs (Intel Xeon).", "r²SCAN+rVV10 single point of a slab in our DFT code, 3 runs (28 to 124 atoms): 26 to 279 s each on 16 vCPUs (Intel Xeon)."]}